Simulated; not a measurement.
{"property": "ideal shear strength", "host": "V", "host_structure": "bcc", "load": "shear on (1 1 2) along [-1 -1 1]", "series": ["Ideal strengths of bcc V", "The ideal strength of bcc crystals in shear on (1 1 2) along [-1 -1 1]"], "definition": "The crystal's (1 1 2) planes, whose normal is z, are sheared evenly towards [-1 -1 1], which is x, with its atoms and the other five stresses relaxed. The ideal strength is the first peak of the true stress against the engineering strain, along a path that keeps the cell's periodicity and the symmetry that the load leaves. It is an upper bound for a crystal with no defects, and real ones usually fail far below it.", "method": "r²SCAN, PBEsol and RPBE each relaxed the crystal and followed its own path, in VASP 6.6.1 (a patched build), in a cell of 1 atom with 21,952 k-points and Methfessel–Paxton smearing of 0.16 eV. All values are from plane waves to 600 eV and the PAW dataset V_sv_GW. Stresses were corrected for the basis's Pulay stress. An optimiser of ours relaxed whatever the load's symmetry leaves free, until what was left should change the stress by about 1% or 0.02 GPa, though a point, even the peak, can be some 6% high where the crystal is about to give way. The highest point was then nudged, within that symmetry, and relaxed again more tightly. A fall of under 2% or 0.12 GPa isn't counted as a peak. The peak is the highest calculated point, so its strain can be off by half a step, and its stress can be about 2% low. The runs had no spin, and at the highest stress a start from parallel moments found no lower state. r²SCAN's path was tested near its highest stress, and further back if it was unstable there. The test took the phonons by finite displacements (Phonopy), at the 32 wavevectors of a supercell of 32 atoms with 216 k-points, and long waves in every direction from the elastic constants under that stress. It misses instabilities at other wavevectors, and any that has healed by that strain. Wavevectors are in the conventional cell's reciprocal vectors. There is no spin–orbit coupling, zero-point motion or temperature.", "known_errors": "On the cases calculated so far, the main method missed its check against published measurements, most of them taken from abstracts or at second hand: a crystal's lowest limit in shear differed from the stress at an indenter's first pop-in by 38% (1.9 GPa) at the median of 22 crystals, and was the higher in 12, and the order was right in 83% of the pairs whose measurements differ by over 30%. In a sample of cases, a finer k-mesh with less smearing moved most peaks by under 1%, but several metals' by up to 7%. Where a curve pauses, the mesh can also decide whether that pause counts as the first peak, and so change the value severalfold. Single points in a second code, our DFT code, on the same structures gave most peak stresses within 2%, and all over 1 GPa within 6%. A metal's first slope is less certain than its peak. ", "doubts": ["Some of these results are doubtful; see the notes after them."], "peak_stress_GPa": {"r2SCAN": 0.27, "PBEsol": 0.72, "RPBE": 1.03}, "agreement": "The methods span 0.76 GPa, or 113% of their mean size.", "strain_at_the_peak_percent": {"r2SCAN": 1.4, "PBEsol": 2.4, "RPBE": 3.9}, "how_the_path_ends": {"r2SCAN and PBEsol": "The stress passes through a smooth peak.", "RPBE": "The stress falls steeply or the crystal gives way between the peak and a strain of 4.4%. It then rises again, to at least 1.33 GPa at a strain of 7.0%."}, "earlier_instability": "In r²SCAN no tested phonon or long wave is clearly unstable at a strain of 1.4%, where the stress is 100% of its highest.", "peak_stress_over_modulus_under_this_load_r2SCAN": 0.01, "unstrained_crystal": {"space_group": "Im-3m (229)", "conventional_cell_to_which_the_indices_refer": {"r2SCAN": {"a_ang": 2.982}, "PBEsol": {"a_ang": 2.959}, "RPBE": {"a_ang": 3.02}}, "modulus_under_this_load_from_the_elastic_constants_r2SCAN_GPa": 28.1, "structure_r2SCAN": {"cell_ang": [[0.861, -2.109, 1.218], [0.861, 2.109, 1.218], [-2.583, 0.0, 0.0]], "atoms_ang": ["V 0.000 0.000 0.000"]}}, "path_r2SCAN": {"columns": ["strain_percent", "stress_GPa", "energy_meV_per_atom", "volume_change_percent", "strain_along_z_percent", "the_V–V_bond_that_stretches_most_ang"], "rows": ["0.0 | 0.0 | 0.0 | 0.0 | 0.0 | 2.583", "0.7 | 0.17 | 0.1 | 0.0 | -0.3 | 2.589", "1.4 | 0.27 | 0.2 | 0.0 | -0.8 | 2.595", "1.92 | 0.27 | 0.3 | 0.0 | -1.2 | 2.6", "2.2 | 0.2 | 0.4 | 0.0 | -1.6 | 2.602", "2.4 | -1.18 | 0.0 | 0.0 | -4.6 | 2.615", "3.5 | -0.98 | -1.1 | 0.0 | -5.1 | 2.625"]}, "tests_of_stability_r2SCAN": {"columns": ["strain_percent", "lowest_phonon", "stiffness_of_the_softest_long_wave_GPa"], "rows": ["1.4 | 1.81 THz at q = (0.25, 0.25, 0.25) | 6.3"]}, "path_PBEsol_strain_percent_and_stress_GPa": "0.0 0.0; 0.7 0.27; 1.4 0.53; 1.92 0.66; 2.4 0.72; 3.0 0.71; 3.5 0.18", "path_RPBE_strain_percent_and_stress_GPa": "0.0 0.0; 1.4 0.52; 2.4 0.83; 3.0 0.94; 3.5 1.01; 3.9 1.03; 4.4 0.95", "at_the_highest_stress_r2SCAN": {"space_group": "C2/m (12)", "stresses_xx_yy_zz_yz_xz_xy_GPa_tension_positive": [0.03, 0.03, 0.02, 0.0, 0.27, 0.0], "bonds_in_the_cell_with_their_lengths_unstrained_and_here_ang": ["2 V–V: 2.58 to 2.60", "1 V–V: 2.58 to 2.59", "1 V–V: 2.98 to 2.99", "2 V–V: 2.98 to 2.98", "1 V–V: 2.58 to 2.55"], "structure": {"cell_ang": [[0.879, -2.121, 1.208], [0.879, 2.121, 1.208], [-2.587, 0.0, 0.0]], "atoms_ang": ["V 0.000 0.000 0.000"]}}, "notes_on_the_results": {"doubts": ["The peak in r²SCAN, PBEsol and RPBE is under 1.5 GPa. The k-mesh can move a metal's stress by a few tenths of a GPa, so it is rough, and may be a ripple that hides a later peak.", "The functionals peak at very different strains, so they may not fail in the same way."]}, "run_times": ["r²SCAN relaxation of the crystal, in VASP (1 atoms): 235 s on 16 vCPUs (AMD EPYC).", "r²SCAN relaxations along the path, in VASP, 3 runs (1 atoms): 1,484 to 1,949 s each on 16 vCPUs (AMD EPYC, Intel Xeon).", "r²SCAN single point at the peak, and a trial of moments, in VASP (1 atoms): 1,251 s on 16 vCPUs (AMD EPYC).", "r²SCAN phonons and stiffness of the unstrained crystal, in VASP (32 atoms): 3,029 s on 32 vCPUs (AMD EPYC).", "r²SCAN phonons and stiffness of the strained crystal, in VASP (32 atoms): 8,232 s on 32 vCPUs (AMD EPYC).", "PBEsol relaxation of the crystal, in VASP (1 atoms): 21 s on 16 vCPUs (Intel Xeon).", "PBEsol relaxations along the path, in VASP (1 atoms): 1,209 s on 16 vCPUs (AMD EPYC).", "RPBE relaxation of the crystal, in VASP (1 atoms): 32 s on 16 vCPUs (AMD EPYC).", "RPBE relaxations along the path, in VASP, 2 runs (1 atoms): 476 to 1,315 s each on 16 vCPUs (AMD EPYC)."]}